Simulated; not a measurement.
{"formula": "Ti8C5O3", "space_group": "R-3m", "property": "plasma frequency and Fermi velocity", "method": {"name": "r²SCAN", "program": "The DFT code and BoltzTraP2 26.3.1", "known_error": "In our tests on 28 metals, its plasma frequencies missed the measured ones by 13% in the median and were mostly too high, most of all in the magnets Fe and FeSn, at 1.7 and 2.6 times the measured."}, "notes": ["BoltzTraP2 interpolated the bands from 2496 irreducible k-points. The sums over the Fermi surface are at 300 K, without spin–orbit coupling. The plasma frequency is Drude's, unscreened. All electrons are taken to have one mean free path λ, which isn't calculated. Correlations that make electrons heavier are left out."], "values": {"plasma_frequency_eV": 4.26, "rms_fermi_velocity_1e5_m_per_s": 4.49, "resistivity_times_mean_free_path_1e-16_ohm_m2": 13.0, "lowest_plasma_frequency_eV": 3.44, "highest_plasma_frequency_eV": 4.61, "resistivity_times_mean_free_path_along_best_axis_1e-16_ohm_m2": 11.2, "resistivity_times_mean_free_path_along_worst_axis_1e-16_ohm_m2": 19.3}, "structure": {"cell": {"a": 6.072, "c": 15.021}, "sites": [["Ti", "6c", 0, 0, 0.2426], ["Ti", "18h", 0.1628, 0.8372, 0.0871], ["C", "3a", 0, 0, 0], ["C", "3b", 0, 0, 0.5], ["C", "9d", 0.5, 0, 0.5], ["O", "9e", 0.5, 0, 0]], "relaxed_in": "r²SCAN", "starting_structure": "a guess, made by putting other elements into another crystal's structure, and relaxing or resizing it with learned potentials"}, "ground_state": {"method": "r²SCAN", "program": "dft", "energy_above_hull_meV_per_atom": 5, "magnetic_order": "none"}, "notes_on_the_results": {"notes": ["The plasma frequency is 4.61 eV in the ab plane and 3.44 along c, with a root mean square of 4.26.", "The resistivity times λ is 11.2 × 10⁻¹⁶ Ω m² in the ab plane and 19.3 along c, with a harmonic mean of 13.0."]}, "run_times": {"this_property": ["r²SCAN single point with band energies, 10 runs (16 atoms, 7×7×7 k-mesh): from 10 s (bands at 65 k-points) to 36 s (bands at 1,248 k-points) on 16 vCPUs, summing to 3.2 min.", "BoltzTraP2, band interpolation and Boltzmann transport, 5 runs (16 atoms, 6 bands): from 4 s (65 irreducible k-points) to 57 s (2,496 irreducible k-points) on 4 vCPUs (Intel Xeon), summing to 84 s.", "Together these used 57 vCPU-minutes."]}}